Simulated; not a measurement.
{"film": "amorphous InGaZnO₄", "defect": "one added Cl", "series": "Added Cl atoms in amorphous InGaZnO₄, from site to site", "method": "Plane-wave PAW DFT in our DFT code, at the one k-point (¼, ¼, ¼) and at the film's own fixed lattice. r²SCAN found the structures, with the middle of a smooth cutoff at 330 eV in the searches and then at 540 eV. HSE06, DD-PBE0 and HISS are single points at those structures, at 510 eV. DD-PBE0 has 1/ε∞ = 0.276 of exact exchange, by the film's calculated ε∞, and HISS is a double range-separated hybrid. An even number of electrons was relaxed without spin, and then tested for a lower magnetic state in r²SCAN, but not in the hybrids. \"HSE06, relaxed\" is no single point, but has each structure converged again in HSE06. At each charge DFT relaxed starting structures about the site. Where a first round of those gave a form of the wanted sort, with an even number of electrons, a learned potential proposed more. The lowest form of that sort was taken, which needn't be the lowest in the cell. Where hops were searched, it then settled, step by step, into any lower minimum that it reaches with its charge kept, either over less than 0.2 eV or, if that minimum is no hop away, by a way no higher than its lowest hop. The film wasn't annealed about it. Only the ion Cl⁻ was searched, between the film's atoms or in the place of an O that it pushes out. The first starts lay within about 3.5 Å of the chosen O, and were followed wherever they relaxed to. A hop moves the defect by over 1.5 Å, or changes which anions are bonded to each other. It keeps its charge all the way, and in r²SCAN has a barrier back of at least 0.15 eV. Ways on which the charge leaves for a band weren't aimed at, and don't count. A move of under 2.5 Å counts only if the ion both loses a metal and gains one. Changing places with an O was hardly searched. A hop may only cross the void that it's in, and leaving that can take several times as much, so the lowest doesn't show how mobile it is. A hop's barrier is r²SCAN's highest saddle over the start, with no zero-point energy or correction for images. Where it has several, those within 0.1 eV of that one were tested too, and some lower ones, as where its prefactor is large. Its rate adds the waiting time over any of them that lengthens the wait by a quarter or more in some method. An untested one may still be the slowest. A rate is along that one way, and counts no time in any minimum but the start. A hop's end may fall further. A single hop may be undone, so these aren't the activation energies of diffusion. Climbing-image nudged elastic bands (NEBs) ran towards the likeliest neighbouring minima. A saddle was sought at each hump, and any that converged was relaxed down both sides, until saddles, or NEBs with no hump, joined the two ends, or a few rounds had run. The lowest hops found are given, with each sort of end in turn. Rates are from harmonic transition-state theory with quantum modes and no thermal expansion, times Skodje and Truhlar's tunnelling factor for a parabolic barrier. A prefactor is one saddle's rate divided by exp(−barrier/kT), so it includes the zero-point energy, which the barrier leaves out. Every method's rate has r²SCAN's prefactor, in which any other mode within 15 cm⁻¹ of zero counts as 15. The modes are the whole cell's, at the lower cutoff. Structures and charges are r²SCAN's. A way that was still unjoined after a few rounds of NEBs was dropped, unless those put it under every joined hop, in which case more were run. In, Ga and Zn count as bonded to O, F or N within 2.65, 2.35 and 2.5 Å, and to Cl within 0.35 more. Two anions are bonded within 2.1 Å, or 2.3 with Cl. A metal's count of O leaves out an added O₂. Its bond to O is broken or made if it passes that length by 0.15 Å on both sides.", "film's_making": "The film is modelled by 8 cubic, periodic and stoichiometric cells of 168 atoms, with no surface and no hydrogen of their own. A learned potential cooled each from a melt, at 10 K/ps from 1,900 to 700 K, at no pressure. r²SCAN relaxed the cells to zero pressure, though a cube keeps a shear stress of about 1 GPa, and aged them: it put a vacancy (neutral, and +2) or a proton at each O, or a hydride beside each metal atom, relaxed, undid that and relaxed again, and kept any form that was over 0.04 eV lower with no O–O or metal–metal bond. A wider search can still find lower ones. A sputtered or ALD film isn't made so, and its structure may differ.", "known_errors": "At 14 sites of seven such defects in two compositions, r²SCAN's search was repeated with about twice the starts and paths. Two, of F and Cl in an O's place, found lower starts and hadn't ended. Of the others' 14 lowest barriers, eight stayed within 0.05 eV, and six fell, by 3 to 23%, so a lower hop is often missed. Converged again in cells four times as large, in r²SCAN at the lower cutoff, 13 barriers moved by 0.06 eV (root mean square; 4% of their mean), and one of them by about 20%. Another, which moves 26 atoms, didn't converge there. At the same structures, 94 r²SCAN barriers, none of them O₂'s, differed in VASP by 0.05 eV (root mean square; 4% of their mean), and the oxide ion's by 9%. Against the RPA at the same structures, 131 barriers of F, Cl, N₂ and the oxide ion differed by 8% in r²SCAN, 4% in HSE06, 5% in DD-PBE0 and 14% in HISS (root mean squares, over their mean of 1.3 eV). These defects' prefactors weren't tested, and nor was the harmonic approximation.", "lab_check": "We know of no measured barrier or rate that is surely this defect's, so these values are unchecked.", "cell": {"atoms": "In24 Ga24 Zn24 O96", "side_Å": 12.75, "film's_density_g/cm³": 5.84}, "site": "cell 6, site 119, an O that was chosen at random, apart from its cell's others", "charges": [{"charge": "−1", "start": {"it_is": "a chloride ion", "its_anions": [{"atom": "Cl", "its_metals_(and_how_many_O_each_has)": "Zn at 2.35 Å (4 O), Ga at 2.58 Å (5 O), In at 2.93 Å (6 O), In at 2.98 Å (5 O)", "Bader_charge_e": -0.69}]}, "search": "21 relaxations at neighbouring places, 38 NEBs and 16 saddles, some of which may be the same", "hops": [{"hop": "Cl moves to another place", "its_move_Å": 1.89, "its_metals": {"kept": "In", "lost": "InGaZn", "gained": "InZn"}, "saddles_on_the_way": 2, "film's_change": {"furthest_move": "O by 3.66 Å", "move_over_0.5_Å": "3 O, 1 Cl and 1 Zn", "bonds_broken": "3 In–O and 1 Zn–O", "bonds_made": "1 In–O, 1 Ga–O and 3 Zn–O"}, "saddle": {"its_unstable_mode_moves_most": "O", "its_anions": [{"atom": "Cl", "its_metals_(and_how_many_O_each_has)": "Zn at 2.37 Å (5 O), In at 2.55 Å (5 O), In at 2.69 Å (4 O), In at 2.85 Å (6 O)", "Bader_charge_e": -0.63}], "moving_O's_metals": "Ga at 1.90 Å (5 O), In at 2.07 Å (4 O), Zn at 2.10 Å (5 O)", "atoms_within_3.5_Å_of_the_moving_O_xyz": "O 0.00 0.00 0.00; Ga 0.11 -1.70 -0.84; In 0.30 1.82 0.94; Zn -0.27 -1.03 1.82; O 1.15 -2.08 0.84; O -1.49 -1.28 -1.77; O 0.57 0.54 2.56; Cl 0.55 1.96 -1.73; O -2.40 -0.27 1.48; In 2.48 0.34 -1.39; O 1.68 -1.52 -1.86; In -3.18 -0.78 -0.60; O -1.56 2.67 1.41; O 3.44 -0.09 0.62", "imaginary_wavenumber_cm⁻¹": 92}, "end": {"it_is": "a chloride ion", "its_anions": [{"atom": "Cl", "its_metals_(and_how_many_O_each_has)": "In at 2.54 Å (5 O), In at 2.54 Å (5 O), Zn at 2.75 Å (5 O)", "Bader_charge_e": -0.65}]}, "end_over_the_start_eV": {"r²SCAN": 1.25, "HSE06": 1.32, "DD-PBE0": 1.34, "HISS": 1.53, "HSE06, relaxed": 1.31}, "barrier_eV": {"r²SCAN": 2.13, "HSE06": 2.16, "DD-PBE0": 2.19, "HISS": 2.37, "HSE06, relaxed": 2.17}, "barrier's_range_across_methods": {"eV": 0.23, "percent_of_their_mean": 11}, "zero-point_change_eV": -0.03, "rates": {"100 °C": {"prefactor_THz": 12.0, "log10_of_the_rate_per_second": {"r²SCAN": -15.7, "HSE06": -16.1, "DD-PBE0": -16.5, "HISS": -18.9, "HSE06, relaxed": -16.1}, "range_in_decades": 3.1}, "250 °C": {"prefactor_THz": 11.0, "log10_of_the_rate_per_second": {"r²SCAN": -7.5, "HSE06": -7.8, "DD-PBE0": -8.1, "HISS": -9.7, "HSE06, relaxed": -7.8}, "range_in_decades": 2.2}, "400 °C": {"prefactor_THz": 11.0, "log10_of_the_rate_per_second": {"r²SCAN": -3.0, "HSE06": -3.2, "DD-PBE0": -3.4, "HISS": -4.7, "HSE06, relaxed": -3.2}, "range_in_decades": 1.7}}}, {"hop": "Cl moves to another place", "its_move_Å": 4.13, "its_metals": {"kept": "Ga", "lost": "In2Zn", "gained": "Ga"}, "saddles_on_the_way": 2, "film's_change": {"furthest_move": "Cl by 4.13 Å", "move_over_0.5_Å": "1 Cl and 1 O", "bonds_broken": "1 Ga–O", "bonds_made": "1 Zn–O"}, "saddle": {"its_unstable_mode_moves_most": "Cl", "its_anions": [{"atom": "Cl", "its_metals_(and_how_many_O_each_has)": "Ga at 2.12 Å (3 O), Ga at 2.43 Å (4 O), In at 2.82 Å (6 O)", "Bader_charge_e": -0.64}], "atoms_within_3.5_Å_of_the_moving_Cl_xyz": "Cl 0.00 0.00 0.00; Ga -1.71 0.95 -0.81; Ga 1.04 -1.09 1.90; O 2.50 -0.60 0.82; O -0.70 -0.96 2.50; O 1.30 1.15 -2.18; In 2.41 -0.44 -1.41; O 1.41 -2.38 -1.22; O -3.05 0.33 0.22; O -1.91 0.23 -2.48; O -1.37 2.66 -1.29; O 1.55 2.60 1.54; In -2.57 -0.01 2.25", "imaginary_wavenumber_cm⁻¹": 100}, "end": {"it_is": "a chloride ion", "its_anions": [{"atom": "Cl", "its_metals_(and_how_many_O_each_has)": "Ga at 2.29 Å (4 O), Ga at 2.57 Å (4 O)", "Bader_charge_e": -0.66}]}, "end_over_the_start_eV": {"r²SCAN": 1.12, "HSE06": 1.1, "DD-PBE0": 1.11, "HISS": 1.15, "HSE06, relaxed": 1.1}, "barrier_eV": {"r²SCAN": 2.86, "HSE06": 2.9, "DD-PBE0": 2.9, "HISS": 2.95, "HSE06, relaxed": 2.9}, "barrier's_range_across_methods": {"eV": 0.09, "percent_of_their_mean": 3}, "zero-point_change_eV": 0.01, "rates": {"100 °C": {"prefactor_THz": 5.1, "log10_of_the_rate_per_second": {"r²SCAN": -25.9, "HSE06": -26.5, "DD-PBE0": -26.5, "HISS": -27.1, "HSE06, relaxed": -26.5}, "range_in_decades": 1.2}, "250 °C": {"prefactor_THz": 5.6, "log10_of_the_rate_per_second": {"r²SCAN": -14.8, "HSE06": -15.2, "DD-PBE0": -15.2, "HISS": -15.7, "HSE06, relaxed": -15.2}, "range_in_decades": 0.9}, "400 °C": {"prefactor_THz": 5.9, "log10_of_the_rate_per_second": {"r²SCAN": -8.6, "HSE06": -9.0, "DD-PBE0": -9.0, "HISS": -9.3, "HSE06, relaxed": -9.0}, "range_in_decades": 0.7}}}], "barriers_of_the_other_hops_that_were_found,_in_r²SCAN_at_the_lower_cutoff_eV": [2.95]}], "note_on_the_runs": "A run of rough relaxations has up to four, with the time of all and the steps of the longest.", "run_times": ["rough r²SCAN relaxations of a search, in our DFT code, 6 runs (169 atoms): 271 to 2,392 s each on 4 vCPUs (AMD EPYC, Intel Xeon).", "rough r²SCAN bands, with their saddles and descents, in our DFT code, 38 runs (169 atoms): 395 to 9,950 s each on 4 vCPUs (AMD EPYC, Intel Xeon).", "r²SCAN saddle search and single point, in our DFT code, 2 runs (169 atoms): 411 to 436 s each on 8 vCPUs (Intel Xeon).", "single points in HSE06, DD-PBE0, HISS, with the search for lower states, in our DFT code, 4 runs (169 atoms): 40 to 55 s each on one H100.", "HSE06 saddle search and single point, in our DFT code, 2 runs (169 atoms): 33 to 35 s each on one H100.", "r²SCAN relaxation and single point, in our DFT code, 2 runs (169 atoms): 220 to 691 s each on 8 vCPUs (Intel Xeon).", "HSE06 relaxation and single point, in our DFT code, 2 runs (169 atoms): 27 to 41 s each on one H100.", "the whole cell's rough r²SCAN force constants, by finite differences, in our DFT code, 3 runs (169 atoms): 203 to 208 s each on one H100."]}